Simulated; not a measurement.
{"material": "P6/mmm YGa₂(10-11) on F-43m GaAs(110)", "family": "metals on semiconductors and insulators", "design": {"substrate": "GaAs", "film": "YGa2", "fit": 1}, "method": "One abrupt interface between two stoichiometric slabs in vacuum, at 0 K, with the film strained to the substrate. Indices are on the axes of each space group's standard setting. Each crystal was relaxed beforehand in r²SCAN+rVV10 in VASP. The learned potential PET-MAD ranked its faces and endings, and with D3 chose the arrangement, and but for magnetic metals and some other magnets set the film's thinning and inner displacements and each slab's far face, which DFT holds as they are. r²SCAN+rVV10 in our DFT code (PAW, 480 eV, dipole correction) relaxed up to 6 Å on each side of the interface, and the same atoms of each slab alone, for up to three pairs of endings. The values are those of the pair with the highest work of separation less the cost of its two cuts, which is the potential's less what the bare slabs gain in DFT. Band edges are those of the unstrained bulk crystals in HSE06, plus any spin–orbit shift from r²SCAN in VASP, lined up by the atoms' potentials in each slab's middle, and followed to the interface along any field there.", "check_against_measurements": {"summary": "The barriers were compared with published measurements on 249 pairs, whatever face was measured and with a pair's two barriers related by its measured gap, and were 0.45 eV off for electrons and 0.53 for holes (root mean square), with the largest misses on wide gaps. Their differences between two substrates under one metal beat predicting none, though for electrons only narrowly without the gaps of over 5 eV, but those between two metals on one substrate didn't: they were 0.44 eV off against 0.38, though 70% of those measured at 0.2 eV or more had the right sign. The works were compared with those of 62 pairs, mostly from liquid drops on ceramics or glass and then raised by 28% (the median by which the solid metals' calculated surface energies exceed their liquids' measured surface tensions), and were 0.76 J/m² too high on average, most of all on nitrides, SiC and diamond, and their differences were worse than predicting none (1.04 against 0.54 J/m²). The dipole is unchecked. Where two metals' barriers were calculated to differ by 0.65 eV or more, the measured difference was typically a third of that, so a ranking of metals is the calculation's, and may not hold in real contacts. The 25 electron barriers that were calculated at 0.6 eV or less, with 1.5 eV or more for holes, were 0.5 eV too low on average. About a fifth of the library was added after this comparison: most of its magnets, ordered alloys and semimetals, every crystal of over 24 atoms, and those with Pr, Nd or a noble gas. Eleven electron barriers with those metals, seven of them Cr's, were then 0.77 eV off, or 0.43 without Cr on BN, which was 2.2 eV too low. Three more were stopped unfinished.", "properties": {"electron barrier": {"bar": "missed, with an error in a change of substrate of 0.63 eV, against a bar of 0.40 and 1.31 for predicting no change", "least_change_taken_as_resolved": "0.65 eV"}, "hole barrier": {"bar": "missed, with an error in a change of substrate of 0.80 eV, against a bar of 0.40 and 1.71 for predicting no change", "least_change_taken_as_resolved": "0.8 eV"}}, "failed": {"a barrier's change between two metals on one substrate": "an error of 0.44 eV, against a bar of 0.40 and 0.38 for predicting no change", "work of separation": "an error in a change of 1.04 J/m², against a bar of 0.45 and 0.54 for predicting no change"}}, "known_limit": "Against measurements of liquid metals on crystals with a gap, this method's works of separation did worse than predicting no change. They are those of ideal, clean faces, and can be many times the measured ones, above all on diamond, SiC and nitrides. Our DFT code often warns that a k-mesh, which is shifted off Γ, lacks the crystal's symmetry. For 107 bulk crystals with that warning, the HSE06 gaps were within 0.1 eV of VASP's. Its effect on the slabs is untested.", "warnings": ["Nothing tests how far the two crystals would react in time, or whether this interface could be grown. Other faces, endings or oxygen contents can give very different values."], "caution": "Some of these results are doubtful; see the notes after them.", "substrate": {"formula": "GaAs", "space_group": "F-43m", "lattice_lengths_A": [5.65, 5.65, 5.65], "face": "(110)", "cells_in_the_ending": 1, "outer_planes_before_relaxing": "GaAs, GaAs at 2.0 Å", "on_the_relaxed_bare_face": "each element's outermost atom lies at a depth of 0.0 Å for As and 0.7 Å for Ga", "hse06_gap_eV": 1.31, "r2scan_rvv10_gap_without_spin_orbit_coupling_eV": 1.02, "spin_orbit_coupling_included": true, "bare_ionisation_energy_eV": 5.17, "bare_electron_affinity_eV": 3.86}, "film": {"formula": "YGa2", "space_group": "P6/mmm", "lattice_lengths_A": [4.164, 4.164, 4.111], "face": "(10-11)", "cells_in_the_ending": 1, "outer_planes_before_relaxing": "Ga, Y at 0.5 Å, Ga at 0.9 Å, Ga at 2.7 Å", "on_the_relaxed_bare_face": "each element's outermost atom lies at a depth of 0.0 Å for Ga and 0.4 Å for Y", "note": "The lattice lengths are the unstrained crystal's, and the bare levels the strained film's.", "bare_work_function_eV": 4.13}, "fit": "2 cells of YGa₂(10-11) on 2 of GaAs(110), with [1-210] along [1-10], in 45.1 Å² and 78 atoms; the film is strained by +3.3% and −4.1% in the plane and +0.8% along its normal", "values": {"electron_barrier_eV": 0.25, "hole_barrier_eV": 1.06, "work_of_separation_J_per_m2": 1.4, "shortest_distance_across_A": 2.55, "interface_dipole_eV": 0.02}, "standard_errors": {"electron_barrier_eV": 0.2, "hole_barrier_eV": 0.2, "interface_dipole_eV": 0.2}, "definitions": {"electron_barrier_eV": "The substrate's conduction edge less the Fermi level.", "hole_barrier_eV": "The Fermi level less the substrate's valence edge.", "work_of_separation_J_per_m2": "The energy to part the interface into two relaxed slabs, with the film still strained.", "shortest_distance_across_A": "The shortest distance between an atom of the substrate and one of the film.", "interface_dipole_eV": "How far joining raises the film's levels against the substrate's, from where a common vacuum level puts them.", "standard_errors": "Rough allowances for tied endings, a field in a slab, charge in r²SCAN's bands or a semimetal's gap on the k-mesh. They aren't statistical, and leave out the method's own error."}, "search": ["the learned potential PET-MAD, with D3's dispersion, relaxed 32 placings, and has a work of separation of 1.51 J/m² for this one", "GaAs ends, before relaxing and in one cell of its face, in GaAs, GaAs at 2.0 Å", "YGa₂ ends, before relaxing and in one cell of its face, in Ga, Y at 0.5 Å, Ga at 0.9 Å, Ga at 2.7 Å"], "other_endings": [], "bonding": "shortest distance across 2.55 Å (Ga–As, the film's atom first); contacts within 1.17 times their covalent radii and 0.7 Å of both atoms' shortest: Ga–As 4.4 per nm² at 2.55 Å, Ga–Ga 4.4 per nm² at 2.58 Å, Y–Ga 4.4 per nm² at 2.89 Å, Y–As 4.4 per nm² at 2.90 Å", "structure": {"cell_A": [[3.995, 0.0, 0.0], [0.0, 11.299, 0.0], [0.0, 0.0, 50.4]], "symbols": "Ga As Ga As Ga As Ga As Ga As Ga As Ga As Ga As Ga As Ga As Ga As Ga As Ga As Ga As Ga As Ga As Ga As Ga As Ga As Ga As Ga As Ga As Ga As Ga As Ga Y Ga Ga Y Ga Ga Y Ga Ga Y Ga Ga Y Ga Ga Y Ga Ga Y Ga Ga Y Ga Ga Y Ga Ga Y Ga", "substrate_atoms": 48, "positions_from_the_learned_potential_A": [[1.99, 2.42, 7.94], [3.99, 1.23, 7.27], [3.99, 0.01, 9.42], [1.99, 4.25, 9.52], [2.0, 2.81, 11.52], [3.99, 1.39, 11.49], [0.0, 0.0, 13.5], [2.0, 4.24, 13.5], [2.0, 2.82, 15.5], [0.0, 1.41, 15.5], [0.0, 0.0, 17.49], [2.0, 4.24, 17.49], [2.0, 2.82, 19.49], [0.0, 1.41, 19.49], [0.0, 0.0, 21.49], [2.0, 4.24, 21.49], [2.0, 2.82, 23.49], [0.0, 1.41, 23.49], [3.95, 11.29, 25.44], [2.04, 4.24, 25.51], [1.82, 2.85, 27.5], [3.86, 1.41, 27.43], [0.35, 0.21, 29.46], [1.43, 4.07, 29.66], [1.99, 8.07, 7.94], [3.99, 6.88, 7.27], [3.99, 5.66, 9.42], [1.99, 9.9, 9.52], [2.0, 8.46, 11.52], [3.99, 7.04, 11.49], [0.0, 5.65, 13.5], [2.0, 9.89, 13.5], [2.0, 8.47, 15.5], [0.0, 7.06, 15.5], [0.0, 5.65, 17.49], [2.0, 9.89, 17.49], [2.0, 8.47, 19.49], [0.0, 7.06, 19.49], [0.0, 5.65, 21.49], [2.0, 9.89, 21.49], [2.0, 8.47, 23.49], [0.0, 7.06, 23.49], [0.06, 5.64, 25.45], [1.96, 9.89, 25.51], [2.18, 8.5, 27.5], [0.14, 7.07, 27.43], [3.67, 5.86, 29.46], [2.57, 9.72, 29.65], [1.0, 8.28, 43.13], [3.0, 6.2, 42.72], [3.0, 9.51, 42.48], [1.0, 5.35, 40.49], [1.0, 8.73, 40.03], [3.0, 6.35, 39.64], [3.0, 7.88, 37.81], [1.0, 5.49, 37.33], [1.0, 8.74, 36.87], [0.99, 10.44, 35.17], [3.02, 7.9, 34.61], [1.02, 5.41, 34.02], [1.03, 7.29, 32.5], [3.07, 4.56, 31.97], [3.02, 7.67, 31.17], [3.0, 2.63, 43.13], [1.0, 0.55, 42.72], [1.0, 3.86, 42.48], [3.0, 11.0, 40.49], [3.0, 3.08, 40.03], [1.0, 0.7, 39.64], [1.0, 2.23, 37.81], [3.0, 11.14, 37.33], [3.0, 3.09, 36.87], [3.01, 4.79, 35.18], [0.98, 2.25, 34.61], [2.98, 11.06, 34.02], [2.97, 1.64, 32.5], [0.93, 10.21, 31.97], [0.98, 2.02, 31.17]], "relaxed_positions_A": [[1.99, 2.42, 7.94], [3.99, 1.23, 7.27], [3.99, 0.01, 9.42], [1.99, 4.25, 9.52], [2.0, 2.81, 11.52], [3.99, 1.39, 11.49], [0.0, 0.0, 13.5], [2.0, 4.24, 13.5], [2.0, 2.82, 15.5], [0.0, 1.41, 15.5], [0.0, 0.0, 17.49], [2.0, 4.24, 17.49], [2.0, 2.82, 19.49], [0.0, 1.41, 19.49], [0.0, 0.0, 21.49], [2.0, 4.24, 21.49], [2.0, 2.82, 23.49], [0.0, 1.41, 23.49], [3.95, 11.29, 25.47], [2.03, 4.24, 25.5], [1.83, 2.86, 27.52], [3.86, 1.42, 27.43], [0.34, 0.23, 29.49], [1.43, 4.08, 29.64], [1.99, 8.07, 7.94], [3.99, 6.88, 7.27], [3.99, 5.66, 9.42], [1.99, 9.9, 9.52], [2.0, 8.46, 11.52], [3.99, 7.04, 11.49], [0.0, 5.65, 13.5], [2.0, 9.89, 13.5], [2.0, 8.47, 15.5], [0.0, 7.06, 15.5], [0.0, 5.65, 17.49], [2.0, 9.89, 17.49], [2.0, 8.47, 19.49], [0.0, 7.06, 19.49], [0.0, 5.65, 21.49], [2.0, 9.89, 21.49], [2.0, 8.47, 23.49], [0.0, 7.06, 23.49], [0.05, 5.64, 25.47], [1.96, 9.89, 25.5], [2.17, 8.51, 27.52], [0.13, 7.07, 27.43], [3.65, 5.88, 29.49], [2.57, 9.73, 29.64], [1.0, 8.23, 43.14], [3.0, 6.14, 42.72], [3.0, 9.45, 42.48], [1.0, 5.29, 40.49], [1.0, 8.68, 40.03], [3.0, 6.3, 39.64], [3.0, 7.83, 37.81], [1.0, 5.43, 37.34], [1.0, 8.68, 36.87], [0.98, 10.35, 35.13], [3.01, 7.86, 34.61], [1.02, 5.42, 34.05], [1.02, 7.23, 32.45], [3.08, 4.53, 31.98], [3.0, 7.73, 31.17], [3.0, 2.58, 43.14], [1.0, 0.49, 42.72], [1.0, 3.8, 42.48], [3.0, 10.94, 40.49], [3.0, 3.03, 40.03], [1.0, 0.65, 39.64], [1.0, 2.18, 37.81], [3.0, 11.08, 37.34], [3.0, 3.03, 36.87], [3.02, 4.7, 35.13], [0.99, 2.21, 34.61], [2.98, 11.07, 34.05], [2.98, 1.58, 32.45], [0.92, 10.18, 31.98], [1.0, 2.08, 31.17]], "largest_force_eV_per_A": 0.029}, "notes_on_the_results": {"warnings": ["The Fermi level has reached r²SCAN's own conduction band, whose carriers hold it back, so the barriers are less sure. The edges are read just behind the relaxed atoms."]}, "run_times": ["structure search with the learned potential PET-MAD and D3 (78 atoms): 127 s on 16 vCPUs (AMD EPYC).", "r²SCAN+rVV10 potentials and edges of a bulk crystal in our DFT code (2 atoms): 9 s on 16 vCPUs (Intel Xeon).", "HSE06 band edges of a bulk crystal in our DFT code (2 atoms): 11 s on 16 vCPUs (Intel Xeon).", "r²SCAN+rVV10 relaxation of a slab in our DFT code, 3 runs (30 to 78 atoms): 26 to 215 s each on 16 vCPUs (AMD EPYC, Intel Xeon).", "r²SCAN+rVV10 single point of a slab in our DFT code, 3 runs (30 to 78 atoms): 41 to 212 s each on 16 vCPUs (AMD EPYC, Intel Xeon)."]}